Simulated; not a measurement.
{"series": "Paramagnetic pairs with Ga on a site of In in bixbyite In₂O₃, at the charge +3", "what_changes": "its partner (a small v is a vacancy)", "about": "These values are gathered from the members' own records, and the series may have further members that aren't given here. A pair of members is compared in the methods that have both. The methods disagree on it if two put it in opposite orders, each by more than any stated margin, and it's otherwise too close to tell if one is within that margin. Signs are counted likewise. A percentage is null where the mean size is within the margin. Agreement between methods doesn't show that they're right.", "quantities": [{"quantity": "the principal hyperfine coupling of ¹¹⁵In, for the shell and along the axis where it's largest in HSE06, in MHz", "methods_and_checks": ["These are calculated by DFT in VASP, in HSE06, a dielectric-dependent PBE0, r²SCAN and PBEsol, all at HSE06's static structure, with no spin–orbit coupling. Even in the hybrids, a small isotropic part can be off by tens of per cent or more for that reason, as each record's tests on radicals show. Each cell has one k-point. For the same spin density a coupling goes as 1/S. Against measured couplings, HSE06's median error in size was 7% for nuclei other than transition-metal guests' own, which passed our check, and 39% for those, which missed it: d³ and d⁵ ions were too small, and the d⁷ and d⁸ ions of Co, Ni and Cu too large."], "members": [{"member": "C_O, S = 1/2", "note": "on site 2 of In's 2 kinds (6 O at a mean 2.19 Å in the crystal); its spin is spread widely. In PBEsol this coupling differs between the one k-point and a mesh by 16% of the larger.", "HSE06": 839.0, "DD-PBE0": 823.0, "r²SCAN": 735.0, "PBEsol": 513.0}, {"member": "N_O, S = 1", "note": "on site 2 of In's 2 kinds (6 O at a mean 2.19 Å in the crystal); another state is close", "HSE06": -24.4, "DD-PBE0": -24.2, "r²SCAN": -24.8, "PBEsol": -12.6}], "agreement": {"margin": 1.0, "all methods": {"on_each_member's_sign": {"agree": 2, "disagree": 0}, "on_each_pair's_order": {"agree": 1, "disagree": 0}}, "DD-PBE0 against HSE06": {"on_each_member's_sign": {"agree": 2, "disagree": 0}, "on_each_pair's_order": {"agree": 1, "disagree": 0}, "mean_difference": -7.9, "mean_absolute_difference_as_percent_of_the_mean_size": 1.9, "mean_absolute_difference_in_changes_between_members_as_percent_of_their_mean_size": 1.9}, "r²SCAN against HSE06": {"on_each_member's_sign": {"agree": 2, "disagree": 0}, "on_each_pair's_order": {"agree": 1, "disagree": 0}, "mean_difference": -52.2, "mean_absolute_difference_as_percent_of_the_mean_size": 12.1, "mean_absolute_difference_in_changes_between_members_as_percent_of_their_mean_size": 12.0}, "PBEsol against HSE06": {"on_each_member's_sign": {"agree": 2, "disagree": 0}, "on_each_pair's_order": {"agree": 1, "disagree": 0}, "mean_difference": -157.0, "mean_absolute_difference_as_percent_of_the_mean_size": 39.1, "mean_absolute_difference_in_changes_between_members_as_percent_of_their_mean_size": 39.1}}}, {"quantity": "the principal hyperfine coupling of ¹⁷O, for the shell and along the axis where it's largest in HSE06, in MHz", "methods_and_checks": ["These are calculated by DFT in VASP, in HSE06, a dielectric-dependent PBE0, r²SCAN and PBEsol, all at HSE06's static structure, with no spin–orbit coupling. Even in the hybrids, a small isotropic part can be off by tens of per cent or more for that reason, as each record's tests on radicals show. Each cell has one k-point. For the same spin density a coupling goes as 1/S. Against measured couplings, HSE06's median error in size was 7% for nuclei other than transition-metal guests' own, which passed our check, and 39% for those, which missed it: d³ and d⁵ ions were too small, and the d⁷ and d⁸ ions of Co, Ni and Cu too large."], "members": [{"member": "C_O, S = 1/2", "note": "on site 2 of In's 2 kinds (6 O at a mean 2.19 Å in the crystal); its spin is spread widely. In PBEsol this coupling differs between the one k-point and a mesh by 11% of the larger.", "HSE06": -84.5, "DD-PBE0": -83.9, "r²SCAN": -69.6, "PBEsol": -52.9}, {"member": "N_O, S = 1", "note": "on site 2 of In's 2 kinds (6 O at a mean 2.19 Å in the crystal); another state is close", "HSE06": -70.6, "DD-PBE0": -68.8, "PBEsol": -47.7}]}]}